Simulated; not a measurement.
{"material": "Pm-3m SrTiO₃(100) on I4/mmm OsAl₂(001)", "family": "junctions of semiconductors and insulators", "design": {"substrate": "OsAl2", "film": "SrTiO3", "fit": 1}, "method": "One abrupt interface between two stoichiometric slabs in vacuum, at 0 K, with the film strained to the substrate. Each crystal was relaxed beforehand in r²SCAN+rVV10 in VASP. The learned potential PET-MAD ranked its faces and endings, and with D3 chose the arrangement, and but for a ferromagnet set the film's thinning and inner displacements and each slab's far face, which DFT holds as they are. r²SCAN+rVV10 in our DFT code (PAW, 480 eV, dipole correction) relaxed up to 6 Å on each side of the interface, and the same atoms of each slab alone, for up to three pairs of endings. The values are those of the pair with the highest work of separation less what its two cuts cost in the potential. Band edges are those of the unstrained bulk crystals in HSE06, plus any spin–orbit shift from r²SCAN in VASP, lined up by the atoms' potentials in each slab's middle, and followed to the interface along any field there.", "check_against_measurements": {"summary": "The valence offsets were compared with published measurements on 103 pairs, whatever face was measured, and the conduction offsets on 40, many of them derived from measured gaps. They were 0.91 and 0.93 eV off (root mean square). Half of the valence offsets were within 0.38 eV, but 19 missed by over 1 eV, and the worst by 3.9 eV. Sorted afterwards, those with a face that is said to be made neutral by a partly filled plane, or with a warning of a field, did no better than predicting no change, and those with a gap of over 6 eV were about 1.2 eV off. The work and the dipole are unchecked. About a fifth of the library was added after this comparison: most of its magnets, ordered alloys and semimetals, every crystal of over 24 atoms, and those with Pr, Nd or a noble gas.", "properties": {"valence offset": {"bar": "missed, with a mean error in a change of 0.92 eV, against a bar of 0.35 and 1.76 for predicting no change", "least_change_taken_as_resolved": "0.95 eV"}, "conduction offset": {"bar": "missed, with a mean error in a change of 0.70 eV, against a bar of 0.35 and 1.42 for predicting no change", "least_change_taken_as_resolved": "0.95 eV"}}}, "warnings": ["Nothing tests whether the two crystals would react, or whether this interface could be grown. Other faces, endings or oxygen contents can give very different values."], "caution": "Some of these results are doubtful; see the notes after them.", "substrate": {"formula": "OsAl2", "space_group": "I4/mmm", "lattice_lengths_A": [3.149, 3.149, 8.285], "face": "(001)", "cells_in_the_ending": 1, "outer_planes_before_relaxing": "Al, Os at 1.3 Å, Al at 2.7 Å", "hse06_gap_eV": 1.03, "spin_orbit_coupling_included": true, "bare_ionisation_energy_eV": 3.95, "bare_electron_affinity_eV": 2.91}, "film": {"formula": "SrTiO3", "space_group": "Pm-3m", "lattice_lengths_A": [3.902, 3.902, 3.902], "face": "(100)", "cells_in_the_ending": 1, "outer_planes_before_relaxing": "TiO₂, SrO at 2.0 Å", "hse06_gap_eV": 3.34, "spin_orbit_coupling_included": true, "bare_ionisation_energy_eV": 7.11, "bare_electron_affinity_eV": 3.78}, "fit": "5 cells of SrTiO₃(100) on 8 of OsAl₂(001), with [02-1] along [1-10], in 79.3 Å² and 269 atoms; the film is strained by +2.1% and +2.1% in the plane and −1.0% along its normal", "values": {"valence_offset_eV": -2.81, "conduction_offset_eV": -0.51, "work_of_separation_J_per_m2": 2.38, "shortest_distance_across_A": 1.81, "interface_dipole_eV": 0.35, "alignment": "staggered (type II), with the lower conduction edge in SrTiO₃ and the higher valence edge in OsAl₂"}, "standard_errors": {"valence_offset_eV": 0.2, "conduction_offset_eV": 0.2}, "definitions": {"valence_offset_eV": "The film's valence edge less the substrate's.", "conduction_offset_eV": "The film's conduction edge less the substrate's.", "work_of_separation_J_per_m2": "The energy to part the interface into two relaxed slabs, with the film still strained.", "shortest_distance_across_A": "The shortest distance between an atom of the substrate and one of the film.", "interface_dipole_eV": "How far joining raises the film's levels against the substrate's, from where a common vacuum level puts them.", "standard_errors": "Rough allowances for tied endings, a field in a slab or charge in r²SCAN's bands. They aren't statistical, and leave out the method's own error."}, "search": ["the learned potential PET-MAD, with D3's dispersion, relaxed 32 placings of 2 pairs of endings, and has a work of separation of 2.22 J/m² for this one", "OsAl₂ ends, before relaxing and in one cell of its face, in Al, Os at 1.3 Å, Al at 2.7 Å", "SrTiO₃ ends, before relaxing and in one cell of its face, in TiO₂, SrO at 2.0 Å"], "other_endings": ["in the same DFT with SrTiO₃ ending in SrO, TiO₂ at 2.0 Å, which ranks 0.93 J/m² behind: valence offset −2.58 eV, conduction offset −0.28 eV, dipole −1.89 eV and work of separation 1.44 J/m²"], "bonding": "shortest distance across 1.81 Å (O–Al, the film's atom first); contacts within 1.17 times their covalent radii and 0.7 Å of both atoms' shortest: O–Al 10.1 per nm² at 1.81–1.86 Å, Ti–Os 1.3 per nm² at 3.40 Å", "structure": {"cell_A": [[6.298, 6.298, 0.0], [-6.298, 6.298, 0.0], [0.0, 0.0, 56.0]], "symbols": "Al Os Al Al Os Al Al Os Al Al Os Al Al Os Al Al Os Al Al Os Al Al Os Al Al Os Al Al Os Al Al Os Al Al Os Al Al Os Al Al Os Al Al Os Al Al Os Al Al Os Al Al Os Al Al Os Al Al Os Al Al Os Al Al Os Al Al Os Al Al Os Al Al Os Al Al Os Al Al Os Al Al Os Al Al Os Al Al Os Al Al Os Al Al Os Al Al Os Al Al Os Al Al Os Al Al Os Al Al Os Al Al Os Al Al Os Al Al Os Al Al Os Al Al Os Al Al Os Al Al Os Al Al Os Al Al Os Al Al Os Al Al Os Al Sr O Ti O O Sr O Ti O O Sr O Ti O O Sr O Ti O O Sr O Ti O O Sr O Ti O O Sr O Ti O O Sr O Ti O O Sr O Ti O O Sr O Ti O O Sr O Ti O O Sr O Ti O O Sr O Ti O O Sr O Ti O O Sr O Ti O O Sr O Ti O O Sr O Ti O O Sr O Ti O O Sr O Ti O O Sr O Ti O O Sr O Ti O O Sr O Ti O O Sr O Ti O O Sr O Ti O O Sr O Ti O O", "substrate_atoms": 144, "positions_from_the_learned_potential_A": [[-3.14, 3.15, 6.62], [-1.57, 4.72, 7.94], [-3.15, 3.15, 9.26], [-1.57, 4.72, 10.74], [-3.15, 3.15, 12.04], [-1.57, 4.72, 13.38], [-3.15, 3.15, 14.85], [-1.57, 4.72, 16.19], [-3.15, 3.15, 17.52], [-1.57, 4.72, 18.99], [-3.15, 3.15, 20.33], [-1.57, 4.72, 21.67], [-3.15, 3.15, 23.13], [-1.57, 4.72, 24.47], [3.14, 9.44, 25.8], [-1.55, 4.7, 27.28], [3.15, 9.44, 28.6], [-1.56, 4.65, 29.93], [-3.14, 6.3, 6.62], [-1.57, 7.87, 7.94], [-3.15, 6.3, 9.26], [-1.57, 7.87, 10.74], [-3.15, 6.3, 12.04], [-1.57, 7.87, 13.38], [-3.15, 6.3, 14.85], [-1.57, 7.87, 16.19], [-3.15, 6.3, 17.52], [-1.57, 7.87, 18.99], [-3.15, 6.3, 20.33], [-1.57, 7.87, 21.67], [-3.15, 6.3, 23.13], [-1.57, 7.87, 24.47], [-3.13, 6.29, 25.79], [-1.52, 7.87, 27.27], [-3.09, 6.29, 28.53], [-1.56, 8.13, 29.91], [-6.29, 6.3, 6.62], [-4.72, 7.87, 7.94], [-6.29, 6.3, 9.26], [-4.72, 7.87, 10.74], [0.0, 0.0, 12.04], [1.57, 1.57, 13.38], [0.0, 0.0, 14.85], [1.57, 1.57, 16.19], [0.0, 0.0, 17.52], [1.57, 1.57, 18.99], [0.0, 0.0, 20.33], [1.57, 1.57, 21.67], [0.0, 0.0, 23.13], [1.57, 1.57, 24.47], [0.0, 12.59, 25.77], [-4.73, 7.82, 27.25], [-6.29, 6.3, 28.67], [-4.47, 7.85, 29.87], [0.01, 3.15, 6.62], [1.58, 4.72, 7.94], [0.0, 3.15, 9.26], [1.58, 4.72, 10.74], [0.0, 3.15, 12.04], [1.57, 4.72, 13.38], [0.0, 3.15, 14.85], [1.57, 4.72, 16.19], [0.0, 3.15, 17.52], [1.57, 4.72, 18.99], [0.0, 3.15, 20.33], [1.57, 4.72, 21.67], [0.0, 3.15, 23.13], [1.57, 4.72, 24.47], [-0.01, 3.13, 25.79], [1.52, 4.74, 27.26], [-0.01, 3.08, 28.51], [1.5, 4.47, 29.86], [0.01, 6.3, 6.62], [1.58, 7.87, 7.94], [0.0, 6.3, 9.26], [1.58, 7.87, 10.74], [0.0, 6.3, 12.04], [1.57, 7.87, 13.38], [0.0, 6.3, 14.85], [1.57, 7.87, 16.19], [0.0, 6.3, 17.52], [1.57, 7.87, 18.99], [0.0, 6.3, 20.33], [1.57, 7.87, 21.67], [0.0, 6.3, 23.13], [1.57, 7.87, 24.47], [-0.0, 6.3, 25.78], [1.53, 7.9, 27.31], [-0.02, 6.3, 28.67], [1.57, 7.9, 29.96], [0.01, 9.45, 6.62], [-4.72, 4.72, 7.94], [0.0, 9.45, 9.26], [-4.72, 4.72, 10.74], [0.0, 9.45, 12.04], [-4.72, 4.72, 13.38], [0.0, 9.45, 14.85], [-4.72, 4.72, 16.19], [0.0, 9.45, 17.52], [-4.72, 4.72, 18.99], [0.0, 9.45, 20.33], [-4.72, 4.72, 21.67], [0.0, 9.45, 23.13], [-4.72, 4.72, 24.47], [0.01, 9.47, 25.79], [-4.7, 4.75, 27.3], [0.0, 9.52, 28.59], [-4.64, 4.73, 29.96], [-3.14, 9.45, 6.62], [-1.57, 11.02, 7.94], [-3.15, 9.45, 9.26], [-1.57, 11.02, 10.74], [3.15, 3.15, 12.04], [4.72, 4.72, 13.38], [3.15, 3.15, 14.85], [4.72, 4.72, 16.19], [3.15, 3.15, 17.52], [4.72, 4.72, 18.99], [3.15, 3.15, 20.33], [4.72, 4.72, 21.67], [3.15, 3.15, 23.13], [4.72, 4.72, 24.47], [3.15, 3.15, 25.79], [4.74, 4.77, 27.28], [3.15, 3.15, 28.44], [4.46, 4.78, 29.9], [3.15, 6.3, 6.62], [-1.57, 1.57, 7.94], [3.15, 6.3, 9.26], [-1.57, 1.58, 10.74], [3.15, 6.3, 12.04], [-1.57, 1.57, 13.38], [3.15, 6.3, 14.85], [-1.57, 1.57, 16.19], [3.15, 6.3, 17.52], [-1.57, 1.57, 18.99], [3.15, 6.3, 20.33], [-1.57, 1.57, 21.67], [3.15, 6.3, 23.13], [-1.57, 1.57, 24.47], [3.13, 6.31, 25.79], [4.7, 7.83, 27.29], [3.08, 6.3, 28.57], [4.7, 7.86, 29.93], [-4.26, 5.57, 49.13], [3.26, 9.32, 49.38], [-3.0, 3.05, 47.51], [-2.39, 4.92, 47.46], [1.39, 9.97, 47.46], [-4.27, 5.56, 45.46], [-3.03, 3.03, 45.51], [-3.02, 3.03, 43.6], [-2.39, 4.92, 43.6], [1.39, 9.96, 43.6], [-4.28, 5.55, 41.66], [-3.02, 3.03, 41.66], [-3.02, 3.03, 39.73], [-2.39, 4.92, 39.73], [1.39, 9.96, 39.73], [-4.28, 5.55, 37.8], [-3.02, 3.03, 37.8], [-3.02, 3.05, 35.96], [-2.39, 4.92, 35.88], [1.4, 9.97, 35.88], [-4.27, 5.52, 34.11], [-3.04, 3.07, 33.83], [-3.09, 3.1, 31.99], [-1.86, 4.66, 31.77], [1.65, 10.58, 31.77], [-0.48, 4.31, 49.13], [0.74, 1.77, 49.38], [0.78, 1.79, 47.51], [1.39, 3.66, 47.46], [-1.13, 2.41, 47.46], [-0.49, 4.3, 45.46], [0.75, 1.77, 45.51], [0.76, 1.77, 43.6], [1.39, 3.66, 43.6], [-1.13, 2.4, 43.6], [-0.5, 4.29, 41.66], [0.76, 1.77, 41.66], [0.76, 1.77, 39.73], [1.39, 3.66, 39.73], [-1.13, 2.4, 39.73], [-0.5, 4.29, 37.8], [0.76, 1.77, 37.8], [0.78, 1.81, 35.92], [1.4, 3.7, 35.85], [-1.14, 2.42, 35.89], [-0.51, 4.31, 34.11], [0.61, 2.1, 33.84], [0.35, 1.49, 32.13], [1.52, 4.21, 31.66], [-1.56, 1.86, 31.76], [0.78, 8.09, 49.13], [2.0, 5.55, 49.38], [2.04, 5.57, 47.51], [2.65, 7.44, 47.46], [0.13, 6.19, 47.46], [0.77, 8.08, 45.46], [2.01, 5.55, 45.51], [2.02, 5.55, 43.6], [2.65, 7.44, 43.6], [0.13, 6.18, 43.6], [0.76, 8.07, 41.66], [2.02, 5.55, 41.66], [2.02, 5.55, 39.73], [2.65, 7.44, 39.73], [0.13, 6.18, 39.73], [0.76, 8.07, 37.8], [2.02, 5.55, 37.8], [2.06, 5.52, 35.93], [2.65, 7.46, 35.89], [0.13, 6.17, 35.76], [0.82, 8.07, 34.18], [2.42, 5.63, 33.86], [2.1, 5.86, 32.07], [2.02, 7.86, 31.76], [0.24, 6.24, 32.62], [4.56, 6.83, 49.13], [-0.52, 10.58, 49.38], [-0.48, 10.6, 47.51], [-6.17, 6.18, 47.46], [3.91, 4.93, 47.46], [4.54, 6.82, 45.46], [-0.51, 10.59, 45.51], [-0.5, 10.59, 43.6], [-6.17, 6.18, 43.6], [3.91, 4.92, 43.6], [4.54, 6.81, 41.66], [-0.5, 10.59, 41.66], [-0.5, 10.59, 39.73], [-6.17, 6.18, 39.73], [3.91, 4.92, 39.73], [4.54, 6.81, 37.8], [-0.5, 10.59, 37.8], [-0.54, 10.54, 35.93], [-6.16, 6.18, 35.76], [3.96, 4.93, 35.92], [4.54, 6.85, 34.21], [-0.5, 10.17, 33.84], [-0.34, 10.63, 32.09], [0.06, 12.4, 32.65], [4.2, 4.88, 31.73], [-3.0, 9.35, 49.13], [-1.77, 6.81, 49.38], [-1.74, 6.83, 47.51], [-1.13, 8.7, 47.46], [-3.65, 7.45, 47.46], [-3.01, 9.34, 45.46], [-1.77, 6.81, 45.51], [-1.76, 6.81, 43.6], [-1.13, 8.7, 43.6], [-3.65, 7.44, 43.6], [-3.02, 9.33, 41.66], [-1.76, 6.81, 41.66], [-1.76, 6.81, 39.73], [-1.13, 8.7, 39.73], [-3.65, 7.44, 39.73], [-3.02, 9.33, 37.8], [-1.76, 6.81, 37.8], [-1.79, 6.85, 35.92], [-1.12, 8.66, 35.92], [-3.69, 7.45, 35.85], [-3.1, 9.28, 33.47], [-2.08, 6.75, 33.82], [-1.42, 6.57, 32.11], [-1.35, 8.41, 31.72], [-4.19, 7.75, 31.66]], "relaxed_positions_A": [[-3.14, 3.15, 6.62], [-1.57, 4.72, 7.94], [-3.15, 3.15, 9.26], [-1.57, 4.72, 10.74], [-3.15, 3.15, 12.04], [-1.57, 4.72, 13.38], [-3.15, 3.15, 14.85], [-1.57, 4.72, 16.19], [-3.15, 3.15, 17.52], [-1.57, 4.72, 18.99], [-3.15, 3.15, 20.33], [-1.57, 4.72, 21.67], [-3.15, 3.15, 23.13], [-1.57, 4.72, 24.47], [3.15, 9.44, 25.83], [-1.55, 4.71, 27.3], [3.16, 9.44, 28.65], [-1.56, 4.68, 29.98], [-3.14, 6.3, 6.62], [-1.57, 7.87, 7.94], [-3.15, 6.3, 9.26], [-1.57, 7.87, 10.74], [-3.15, 6.3, 12.04], [-1.57, 7.87, 13.38], [-3.15, 6.3, 14.85], [-1.57, 7.87, 16.19], [-3.15, 6.3, 17.52], [-1.57, 7.87, 18.99], [-3.15, 6.3, 20.33], [-1.57, 7.87, 21.67], [-3.15, 6.3, 23.13], [-1.57, 7.87, 24.47], [-3.13, 6.29, 25.82], [-1.52, 7.86, 27.28], [-3.09, 6.29, 28.56], [-1.55, 8.12, 29.96], [-6.29, 6.3, 6.62], [-4.72, 7.87, 7.94], [-6.29, 6.3, 9.26], [-4.72, 7.87, 10.74], [0.0, 0.0, 12.04], [1.57, 1.57, 13.38], [0.0, 0.0, 14.85], [1.57, 1.57, 16.19], [0.0, 0.0, 17.52], [1.57, 1.57, 18.99], [0.0, 0.0, 20.33], [1.57, 1.57, 21.67], [0.0, 0.0, 23.13], [1.57, 1.57, 24.47], [0.0, 12.59, 25.81], [-4.74, 7.83, 27.27], [-6.29, 6.3, 28.67], [-4.48, 7.85, 29.92], [0.01, 3.15, 6.62], [1.58, 4.72, 7.94], [0.0, 3.15, 9.26], [1.58, 4.72, 10.74], [0.0, 3.15, 12.04], [1.57, 4.72, 13.38], [0.0, 3.15, 14.85], [1.57, 4.72, 16.19], [0.0, 3.15, 17.52], [1.57, 4.72, 18.99], [0.0, 3.15, 20.33], [1.57, 4.72, 21.67], [0.0, 3.15, 23.13], [1.57, 4.72, 24.47], [-0.01, 3.13, 25.82], [1.54, 4.74, 27.27], [0.0, 3.1, 28.54], [1.52, 4.49, 29.91], [0.01, 6.3, 6.62], [1.58, 7.87, 7.94], [0.0, 6.3, 9.26], [1.58, 7.87, 10.74], [0.0, 6.3, 12.04], [1.57, 7.87, 13.38], [0.0, 6.3, 14.85], [1.57, 7.87, 16.19], [0.0, 6.3, 17.52], [1.57, 7.87, 18.99], [0.0, 6.3, 20.33], [1.57, 7.87, 21.67], [0.0, 6.3, 23.13], [1.57, 7.87, 24.47], [0.0, 6.3, 25.81], [1.55, 7.89, 27.32], [-0.0, 6.3, 28.67], [1.58, 7.89, 30.0], [0.01, 9.45, 6.62], [-4.72, 4.72, 7.94], [0.0, 9.45, 9.26], [-4.72, 4.72, 10.74], [0.0, 9.45, 12.04], [-4.72, 4.72, 13.38], [0.0, 9.45, 14.85], [-4.72, 4.72, 16.19], [0.0, 9.45, 17.52], [-4.72, 4.72, 18.99], [0.0, 9.45, 20.33], [-4.72, 4.72, 21.67], [0.0, 9.45, 23.13], [-4.72, 4.72, 24.47], [0.01, 9.46, 25.82], [-4.7, 4.74, 27.31], [0.0, 9.5, 28.59], [-4.67, 4.72, 30.0], [-3.14, 9.45, 6.62], [-1.57, 11.02, 7.94], [-3.15, 9.45, 9.26], [-1.57, 11.02, 10.74], [3.15, 3.15, 12.04], [4.72, 4.72, 13.38], [3.15, 3.15, 14.85], [4.72, 4.72, 16.19], [3.15, 3.15, 17.52], [4.72, 4.72, 18.99], [3.15, 3.15, 20.33], [4.72, 4.72, 21.67], [3.15, 3.15, 23.13], [4.72, 4.72, 24.47], [3.15, 3.15, 25.82], [4.74, 4.77, 27.28], [3.15, 3.15, 28.46], [4.48, 4.78, 29.95], [3.15, 6.3, 6.62], [-1.57, 1.57, 7.94], [3.15, 6.3, 9.26], [-1.57, 1.58, 10.74], [3.15, 6.3, 12.04], [-1.57, 1.57, 13.38], [3.15, 6.3, 14.85], [-1.57, 1.57, 16.19], [3.15, 6.3, 17.52], [-1.57, 1.57, 18.99], [3.15, 6.3, 20.33], [-1.57, 1.57, 21.67], [3.15, 6.3, 23.13], [-1.57, 1.57, 24.47], [3.13, 6.31, 25.82], [4.71, 7.84, 27.3], [3.09, 6.29, 28.58], [4.72, 7.86, 29.98], [-4.27, 5.58, 49.22], [3.25, 9.34, 49.47], [-3.01, 3.06, 47.6], [-2.4, 4.93, 47.55], [1.37, 9.98, 47.55], [-4.29, 5.57, 45.55], [-3.04, 3.04, 45.6], [-3.03, 3.04, 43.69], [-2.4, 4.93, 43.69], [1.38, 9.97, 43.69], [-4.29, 5.56, 41.75], [-3.03, 3.04, 41.75], [-3.03, 3.04, 39.82], [-2.4, 4.93, 39.82], [1.38, 9.97, 39.82], [-4.29, 5.56, 37.89], [-3.03, 3.04, 37.89], [-3.03, 3.06, 36.04], [-2.4, 4.93, 35.96], [1.39, 9.99, 35.96], [-4.29, 5.52, 34.21], [-3.06, 3.08, 33.89], [-3.09, 3.1, 32.05], [-1.89, 4.68, 31.81], [1.63, 10.57, 31.8], [-0.49, 4.32, 49.22], [0.73, 1.78, 49.47], [0.77, 1.8, 47.6], [1.38, 3.67, 47.55], [-1.15, 2.42, 47.55], [-0.51, 4.31, 45.55], [0.74, 1.78, 45.6], [0.75, 1.78, 43.69], [1.38, 3.67, 43.69], [-1.14, 2.41, 43.69], [-0.51, 4.3, 41.75], [0.75, 1.78, 41.75], [0.75, 1.78, 39.82], [1.38, 3.67, 39.82], [-1.14, 2.41, 39.82], [-0.51, 4.3, 37.89], [0.75, 1.78, 37.89], [0.77, 1.81, 36.0], [1.39, 3.71, 35.93], [-1.16, 2.43, 35.97], [-0.54, 4.31, 34.23], [0.61, 2.13, 33.91], [0.36, 1.51, 32.21], [1.51, 4.2, 31.7], [-1.55, 1.88, 31.8], [0.77, 8.1, 49.22], [1.99, 5.56, 49.47], [2.03, 5.58, 47.6], [2.64, 7.45, 47.55], [0.11, 6.2, 47.55], [0.75, 8.09, 45.55], [2.0, 5.56, 45.6], [2.0, 5.56, 43.69], [2.63, 7.45, 43.69], [0.12, 6.19, 43.69], [0.75, 8.08, 41.75], [2.0, 5.56, 41.75], [2.0, 5.56, 39.82], [2.63, 7.45, 39.82], [0.12, 6.19, 39.82], [0.75, 8.08, 37.89], [2.0, 5.56, 37.89], [2.05, 5.52, 36.0], [2.64, 7.47, 35.97], [0.11, 6.19, 35.83], [0.81, 8.08, 34.27], [2.41, 5.65, 33.93], [2.02, 5.87, 32.17], [2.02, 7.86, 31.79], [0.2, 6.23, 32.74], [4.54, 6.84, 49.22], [-0.53, 10.6, 49.47], [-0.49, 10.62, 47.6], [-6.18, 6.19, 47.55], [3.89, 4.94, 47.55], [4.53, 6.83, 45.55], [-0.52, 10.6, 45.6], [-0.51, 10.6, 43.69], [-6.18, 6.19, 43.69], [3.89, 4.93, 43.69], [4.52, 6.82, 41.75], [-0.51, 10.6, 41.75], [-0.51, 10.6, 39.82], [-6.18, 6.19, 39.82], [3.89, 4.93, 39.82], [4.52, 6.82, 37.89], [-0.51, 10.6, 37.89], [-0.55, 10.55, 36.0], [-6.17, 6.2, 35.83], [3.94, 4.94, 35.99], [4.53, 6.87, 34.3], [-0.5, 10.19, 33.92], [-0.35, 10.66, 32.18], [0.06, 12.42, 32.76], [4.21, 4.87, 31.77], [-3.01, 9.36, 49.22], [-1.79, 6.82, 49.47], [-1.75, 6.84, 47.6], [-1.14, 8.71, 47.55], [-3.66, 7.46, 47.55], [-3.03, 9.35, 45.55], [-1.78, 6.82, 45.6], [-1.77, 6.82, 43.69], [-1.14, 8.71, 43.69], [-3.66, 7.45, 43.69], [-3.03, 9.34, 41.75], [-1.77, 6.82, 41.75], [-1.77, 6.82, 39.82], [-1.14, 8.71, 39.82], [-3.66, 7.45, 39.82], [-3.03, 9.34, 37.89], [-1.77, 6.82, 37.89], [-1.8, 6.85, 36.0], [-1.13, 8.67, 35.99], [-3.7, 7.47, 35.93], [-3.12, 9.29, 33.6], [-2.11, 6.77, 33.9], [-1.46, 6.58, 32.21], [-1.33, 8.39, 31.77], [-4.19, 7.71, 31.71]], "largest_force_eV_per_A": 0.052}, "notes_on_the_results": {"known_limit": "The crystals have begun to react or mix, which the values include, where atoms have lost at least half of their shortest bonds to their own crystal and are bonded to the other: 2 O of SrTiO₃ (from Ti to Al). Where a line on other endings gives only their values, their warnings weren't printed. Such an ending may have a field, charge in its bands, next to no gap or rearranged atoms, as about half of those in a test of junctions did. Our DFT code often warns that a k-mesh, which is shifted off Γ, lacks the crystal's symmetry. For 107 bulk crystals with that warning, the HSE06 gaps were within 0.1 eV of VASP's. Its effect on the slabs is untested.", "warnings": ["The slab of OsAl₂ carries a field, by which its levels are put 0.26 eV higher at the interface than in its middle. The values are less sure for that.", "Alone, the slab of OsAl₂ has states deep in its gap, as a face that isn't fully reconstructed does. Its bare levels, the dipole and the work may therefore be far from a real surface's.", "The slab of SrTiO₃ carries a field, by which its levels are put 0.42 eV lower at the interface than in its middle. The values are less sure for that.", "In r²SCAN's narrower gaps the two crystals' bands overlap, so charge that passes between them may make the offsets too small."]}, "run_times": ["structure search with the learned potential PET-MAD and D3 (269 atoms): 565 s on 16 vCPUs (AMD EPYC).", "r²SCAN+rVV10 potentials and edges of a bulk crystal in our DFT code, 2 runs (3 to 5 atoms): 3 to 4 s each on 16 vCPUs (AMD EPYC).", "HSE06 band edges of a bulk crystal in our DFT code, 2 runs (3 to 5 atoms): 5 s each on 16 vCPUs (AMD EPYC, Intel Xeon).", "r²SCAN+rVV10 relaxation of a slab in our DFT code, 5 runs (125 to 269 atoms): 77 to 2,855 s each on 16 vCPUs (AMD EPYC, Intel Xeon).", "r²SCAN+rVV10 single point of a slab in our DFT code, 2 runs (269 atoms): 530 to 619 s each on 60 vCPUs (AMD EPYC).", "r²SCAN+rVV10 single point of a slab in our DFT code, 3 runs (125 to 144 atoms): 164 to 256 s each on 16 vCPUs (AMD EPYC, Intel Xeon)."]}